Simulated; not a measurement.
{"series": "Thermal ALD from Mo(C6H6)2 and SiH3N(CH3)2", "what_changes": "the film or its face", "about": "These values are gathered from the members' own records, and the series may have further members that aren't given here. A pair of members is compared in the methods that have both. The methods disagree on it if two put it in opposite orders, each by more than any stated margin, and it's otherwise too close to tell if one is within that margin. Signs are counted likewise. A percentage is null where the mean size is within the margin. Agreement between methods doesn't show that they're right.", "quantities": [{"quantity": "the lowest temperature at which one dose of the precursor by itself leaves a C atom a nm² in broken ligands, in K", "methods_and_checks": ["Our own mean-field simulations of thermal ALD on one face of the film, every 25 °C from 50 to 650 °C, with rate constants from plane-wave DFT: rev-vdW-DF2's structures and vibrations, and each functional's single points. Doses are 10 Pa of the precursor for 2 s and 100 Pa of each co-reactant for 10 s. optB88-vdW is close kin to rev-vdW-DF2, and RPBE has no dispersion, which can give a molecule a false barrier to landing. The model has only the film's own surface and buries free carbon only where a quantity says so, so it can miss the decomposition that ends a real window. It assumes that by-products never return, so that an uphill cycle can run, that a dose of Si or B limits itself, and that just one layer of a compound film can react in a cycle, and mixes freely. It also assumes that H and a co-reactant's own species don't crowd the precursor's, though in DFT's layers they do. Many windows rest on that, so a note gives rev-vdW-DF2's value with shared crowding where it differs. Each cycle has its own list of steps, whose choice can change a carbon-bearing precursor's growth hundreds of times, and decide whether there is any. A full layer can jam, since a step's products need their whole size in it, which can give a false lack of growth. Growth can be very sensitive to those sizes: making one residue 7% smaller cut one cycle's a hundredfold, and giving fragments that differ only in H their own sizes, in place of one, moved some onsets by over 200 K, in several functionals alike. Growth counts as the film's where it's near its composition, the precursor doesn't go on depositing with its residues, and no one foreign solid stays favoured, with over one atom a nm² of its foreign elements on the face, through all the doses (in unlimited growth, the precursor's) of the last cycle, or of most of the last ones where they swing. One usually is after some dose, so a real film may be impure. Growth doesn't count as self-limited where a longer dose of the precursor, or of a co-reactant with Al or Zn, was found to raise the deposit steeply, to several layers. All four functionals put every checked deposition from a halide, a carbonyl or RuO4 too far uphill, by about half of its enthalpy's mean size, so a lack of growth, or etching, may be false even where they agree. This model missed our pass mark against published processes (70% of each outcome right, and temperatures within 50 K, better than guessing their median and 75% in order). So did an earlier version, whose cases guided its changes. It ran at its own doses, on flat faces, and is fitted to no case, but wasn't built blind to any. Growth counted, self-limited or not, at any temperature that the paper tried, unless one foreign solid stayed favoured. The figures are rev-vdW-DF2's. Its new cases are too few for a pass. Of 6 processes that grew the metal, it grew it in 3, but all of those are just old cases with one more dose. In 6 that grew an oxide or a nitride, it grew no metal, but nothing else either. For 7 precursors, its temperatures of decomposition were a mean 219 K from the published ones (42% of the absolute temperature; +162 K with its sign), or 120 K (23%; +40 K) if their carbon can become graphite, against 85 K for guessing their median. Many of the published ones are only upper bounds, and one is disputed. On the old cases, which are no test of the changes, it grew the metal in 19 of the 24 that did (RPBE in 4, and rev-vdW-DF2 in 2 if every adsorbate crowds every other), and wrongly in 3 of the 11 that didn't. It was off by 78 K (16%; +58 K) in 18 lowest reported temperatures of growth, against 47 K for guessing, and by 267 K (50%; +255 K) in 8 of decomposition, or 126 K (24%; +37 K) with graphite, against 86 K. Temperatures outside 50 to 650 °C count as those ends, and without graphite 9 of the 15 precursors didn't decompose below 650 °C. Most of the processes that grew the metal burn the ligands of Ru, Rh or Ir, and none confirms the model's growth from a chloride, or of a silicide or an aluminide. The model also missed our pass mark on published processes for Co, Cu, Ni, Pt, W and four nitrides, with no silicide or aluminide among them. They were listed beforehand, but the model was then changed after runs on closely related cycles, and a few weren't calculated. In rev-vdW-DF2 it grew the metal in 13 of 15 that did (7 if every adsorbate crowds every other, and 4 in RPBE), though two of those were only a Cu precursor's own decomposition. The count stayed at 13 until more of nitrogen's steps were added, which made it 14, but that came after these results had been seen, so the gain is no test. It grew the metal in just 2 of 12 more that had been set aside as poorer tests. It grew a conducting nitride in 2 of 10 that did, and only from 450 °C. Of 28 that gave an oxide, another nitride or nothing, it wrongly grew the conductor in 11 (4 with that crowding), and nothing in 14. With O₂ or O₃ as the only co-reactant, all 12 processes of Co, Cu, Ni and W really gave oxides, but it gave the metal in 7. It was off by a mean 122 K (23% of the absolute temperature; +89 K with its sign) in 11 lowest reported temperatures of growth, most of all on the nitrides, against 79 K for guessing their median. In 11 temperatures of decomposition, many only bounds and none on Cu or Ni, it was off by 264 K (51%; +264 K), or 135 K (26%; +84 K) with graphite, against 66 K. Those figures count as 650 °C the 2 that didn't grow below that, and the 7 that didn't decompose (1 with graphite)."], "members": [{"member": "Mo₃Si(110)", "note": "None up to 923 K in RPBE. Perhaps lower in rev-vdW-DF2, r²SCAN+rVV10 and optB88-vdW. The precursor's carbon has no sink in the model's main runs, so any that stays shuts the face, and limits the growth by assumption. A lack of deposition by the precursor alone, or a window's upper end, is therefore no sign that it's stable. In the other limit, if its carbon can also become graphite with no barrier, which may be too easy, the precursor alone first goes on depositing at 300 °C in rev-vdW-DF2. Only bare C atoms and chains become graphite, so any other fragments can jam the face, and delay that by over 100 K.", "rev-vdW-DF2": 323.0, "r²SCAN+rVV10": 323.0, "optB88-vdW": 323.0}, {"member": "Mo₅Si₃(110)", "note": "None up to 923 K in RPBE. Perhaps lower in rev-vdW-DF2, r²SCAN+rVV10 and optB88-vdW. The precursor's carbon has no sink in the model's main runs, so any that stays shuts the face, and limits the growth by assumption. A lack of deposition by the precursor alone, or a window's upper end, is therefore no sign that it's stable. In the other limit, if its carbon can also become graphite with no barrier, which may be too easy, the precursor alone first goes on depositing at 500 °C in rev-vdW-DF2. Only bare C atoms and chains become graphite, so any other fragments can jam the face, and delay that by over 100 K.", "rev-vdW-DF2": 323.0, "r²SCAN+rVV10": 323.0, "optB88-vdW": 323.0}, {"member": "hexagonal MoSi₂(10-11)", "note": "None up to 923 K in RPBE. The precursor's carbon has no sink in the model's main runs, so any that stays shuts the face, and limits the growth by assumption. A lack of deposition by the precursor alone, or a window's upper end, is therefore no sign that it's stable. In the other limit, if its carbon can also become graphite with no barrier, which may be too easy, the precursor alone first goes on depositing at 525 °C in rev-vdW-DF2. Only bare C atoms and chains become graphite, so any other fragments can jam the face, and delay that by over 100 K.", "rev-vdW-DF2": 373.0, "r²SCAN+rVV10": 423.0, "optB88-vdW": 598.0}, {"member": "tetragonal MoSi₂(110)", "note": "None up to 923 K in RPBE. Perhaps lower in rev-vdW-DF2, r²SCAN+rVV10 and optB88-vdW. The precursor's carbon has no sink in the model's main runs, so any that stays shuts the face, and limits the growth by assumption. A lack of deposition by the precursor alone, or a window's upper end, is therefore no sign that it's stable. In the other limit, if its carbon can also become graphite with no barrier, which may be too easy, the precursor alone first goes on depositing at 475 °C in rev-vdW-DF2. Only bare C atoms and chains become graphite, so any other fragments can jam the face, and delay that by over 100 K.", "rev-vdW-DF2": 323.0, "r²SCAN+rVV10": 323.0, "optB88-vdW": 323.0}, {"member": "tetragonal MoSi₂(112)", "note": "None up to 923 K in RPBE. Perhaps lower in rev-vdW-DF2, r²SCAN+rVV10 and optB88-vdW. Any metal from the precursor by itself grows at this compound face's rates, though it would soon cover the face, so such growth may be false. The precursor's carbon has no sink in the model's main runs, so any that stays shuts the face, and limits the growth by assumption. A lack of deposition by the precursor alone, or a window's upper end, is therefore no sign that it's stable. In the other limit, if its carbon can also become graphite with no barrier, which may be too easy, the precursor alone still stops up to 650 °C in rev-vdW-DF2. Other residues, or fragments that don't reach bare C, can still shut the face, so that is no sign of stability either.", "rev-vdW-DF2": 323.0, "r²SCAN+rVV10": 323.0, "optB88-vdW": 323.0}], "agreement": {"margin": 25.0, "all methods": {"on_each_member's_sign": {"agree": 5, "disagree": 0}, "on_each_pair's_order": {"agree": 4, "disagree": 0, "too_close_to_tell": 6}}, "r²SCAN+rVV10 against rev-vdW-DF2": {"on_each_member's_sign": {"agree": 5, "disagree": 0}, "on_each_pair's_order": {"agree": 4, "disagree": 0, "too_close_to_tell": 6}, "mean_difference": 10.0, "mean_absolute_difference_as_percent_of_the_mean_size": 3.0, "mean_absolute_difference_in_changes_between_members_as_percent_of_their_mean_size": null}, "optB88-vdW against rev-vdW-DF2": {"on_each_member's_sign": {"agree": 5, "disagree": 0}, "on_each_pair's_order": {"agree": 4, "disagree": 0, "too_close_to_tell": 6}, "mean_difference": 45.0, "mean_absolute_difference_as_percent_of_the_mean_size": 13.5, "mean_absolute_difference_in_changes_between_members_as_percent_of_their_mean_size": null}}}, {"quantity": "the lowest temperature at which the precursor by itself goes on depositing if its carbon can also become graphite with no barrier, in K", "methods_and_checks": ["Our own mean-field simulations of thermal ALD on one face of the film, every 25 °C from 50 to 650 °C, with rate constants from plane-wave DFT: rev-vdW-DF2's structures and vibrations, and each functional's single points. Doses are 10 Pa of the precursor for 2 s and 100 Pa of each co-reactant for 10 s. optB88-vdW is close kin to rev-vdW-DF2, and RPBE has no dispersion, which can give a molecule a false barrier to landing. The model has only the film's own surface and buries free carbon only where a quantity says so, so it can miss the decomposition that ends a real window. It assumes that by-products never return, so that an uphill cycle can run, that a dose of Si or B limits itself, and that just one layer of a compound film can react in a cycle, and mixes freely. It also assumes that H and a co-reactant's own species don't crowd the precursor's, though in DFT's layers they do. Many windows rest on that, so a note gives rev-vdW-DF2's value with shared crowding where it differs. Each cycle has its own list of steps, whose choice can change a carbon-bearing precursor's growth hundreds of times, and decide whether there is any. A full layer can jam, since a step's products need their whole size in it, which can give a false lack of growth. Growth can be very sensitive to those sizes: making one residue 7% smaller cut one cycle's a hundredfold, and giving fragments that differ only in H their own sizes, in place of one, moved some onsets by over 200 K, in several functionals alike. Growth counts as the film's where it's near its composition, the precursor doesn't go on depositing with its residues, and no one foreign solid stays favoured, with over one atom a nm² of its foreign elements on the face, through all the doses (in unlimited growth, the precursor's) of the last cycle, or of most of the last ones where they swing. One usually is after some dose, so a real film may be impure. Growth doesn't count as self-limited where a longer dose of the precursor, or of a co-reactant with Al or Zn, was found to raise the deposit steeply, to several layers. All four functionals put every checked deposition from a halide, a carbonyl or RuO4 too far uphill, by about half of its enthalpy's mean size, so a lack of growth, or etching, may be false even where they agree. This model missed our pass mark against published processes (70% of each outcome right, and temperatures within 50 K, better than guessing their median and 75% in order). So did an earlier version, whose cases guided its changes. It ran at its own doses, on flat faces, and is fitted to no case, but wasn't built blind to any. Growth counted, self-limited or not, at any temperature that the paper tried, unless one foreign solid stayed favoured. The figures are rev-vdW-DF2's. Its new cases are too few for a pass. Of 6 processes that grew the metal, it grew it in 3, but all of those are just old cases with one more dose. In 6 that grew an oxide or a nitride, it grew no metal, but nothing else either. For 7 precursors, its temperatures of decomposition were a mean 219 K from the published ones (42% of the absolute temperature; +162 K with its sign), or 120 K (23%; +40 K) if their carbon can become graphite, against 85 K for guessing their median. Many of the published ones are only upper bounds, and one is disputed. On the old cases, which are no test of the changes, it grew the metal in 19 of the 24 that did (RPBE in 4, and rev-vdW-DF2 in 2 if every adsorbate crowds every other), and wrongly in 3 of the 11 that didn't. It was off by 78 K (16%; +58 K) in 18 lowest reported temperatures of growth, against 47 K for guessing, and by 267 K (50%; +255 K) in 8 of decomposition, or 126 K (24%; +37 K) with graphite, against 86 K. Temperatures outside 50 to 650 °C count as those ends, and without graphite 9 of the 15 precursors didn't decompose below 650 °C. Most of the processes that grew the metal burn the ligands of Ru, Rh or Ir, and none confirms the model's growth from a chloride, or of a silicide or an aluminide. The model also missed our pass mark on published processes for Co, Cu, Ni, Pt, W and four nitrides, with no silicide or aluminide among them. They were listed beforehand, but the model was then changed after runs on closely related cycles, and a few weren't calculated. In rev-vdW-DF2 it grew the metal in 13 of 15 that did (7 if every adsorbate crowds every other, and 4 in RPBE), though two of those were only a Cu precursor's own decomposition. The count stayed at 13 until more of nitrogen's steps were added, which made it 14, but that came after these results had been seen, so the gain is no test. It grew the metal in just 2 of 12 more that had been set aside as poorer tests. It grew a conducting nitride in 2 of 10 that did, and only from 450 °C. Of 28 that gave an oxide, another nitride or nothing, it wrongly grew the conductor in 11 (4 with that crowding), and nothing in 14. With O₂ or O₃ as the only co-reactant, all 12 processes of Co, Cu, Ni and W really gave oxides, but it gave the metal in 7. It was off by a mean 122 K (23% of the absolute temperature; +89 K with its sign) in 11 lowest reported temperatures of growth, most of all on the nitrides, against 79 K for guessing their median. In 11 temperatures of decomposition, many only bounds and none on Cu or Ni, it was off by 264 K (51%; +264 K), or 135 K (26%; +84 K) with graphite, against 66 K. Those figures count as 650 °C the 2 that didn't grow below that, and the 7 that didn't decompose (1 with graphite)."], "members": [{"member": "Mo₃Si(110)", "note": "No temperature can be given in RPBE. The precursor's carbon has no sink in the model's main runs, so any that stays shuts the face, and limits the growth by assumption. A lack of deposition by the precursor alone, or a window's upper end, is therefore no sign that it's stable. In the other limit, if its carbon can also become graphite with no barrier, which may be too easy, the precursor alone first goes on depositing at 300 °C in rev-vdW-DF2. Only bare C atoms and chains become graphite, so any other fragments can jam the face, and delay that by over 100 K.", "rev-vdW-DF2": 573.0, "r²SCAN+rVV10": 598.0, "optB88-vdW": 598.0}, {"member": "Mo₅Si₃(110)", "note": "No temperature can be given in RPBE. The precursor's carbon has no sink in the model's main runs, so any that stays shuts the face, and limits the growth by assumption. A lack of deposition by the precursor alone, or a window's upper end, is therefore no sign that it's stable. In the other limit, if its carbon can also become graphite with no barrier, which may be too easy, the precursor alone first goes on depositing at 500 °C in rev-vdW-DF2. Only bare C atoms and chains become graphite, so any other fragments can jam the face, and delay that by over 100 K.", "rev-vdW-DF2": 773.0, "r²SCAN+rVV10": 823.0, "optB88-vdW": 773.0}, {"member": "hexagonal MoSi₂(10-11)", "note": "No temperature can be given in RPBE. The precursor's carbon has no sink in the model's main runs, so any that stays shuts the face, and limits the growth by assumption. A lack of deposition by the precursor alone, or a window's upper end, is therefore no sign that it's stable. In the other limit, if its carbon can also become graphite with no barrier, which may be too easy, the precursor alone first goes on depositing at 525 °C in rev-vdW-DF2. Only bare C atoms and chains become graphite, so any other fragments can jam the face, and delay that by over 100 K.", "rev-vdW-DF2": 798.0, "r²SCAN+rVV10": 848.0, "optB88-vdW": 823.0}, {"member": "tetragonal MoSi₂(110)", "note": "No temperature can be given in RPBE. With shared crowding, 723 K. The precursor's carbon has no sink in the model's main runs, so any that stays shuts the face, and limits the growth by assumption. A lack of deposition by the precursor alone, or a window's upper end, is therefore no sign that it's stable. In the other limit, if its carbon can also become graphite with no barrier, which may be too easy, the precursor alone first goes on depositing at 475 °C in rev-vdW-DF2. Only bare C atoms and chains become graphite, so any other fragments can jam the face, and delay that by over 100 K.", "rev-vdW-DF2": 748.0, "r²SCAN+rVV10": 823.0, "optB88-vdW": 748.0}, {"member": "tetragonal MoSi₂(112)", "note": "No temperature can be given in rev-vdW-DF2, r²SCAN+rVV10 and RPBE. With shared crowding, 923 K. Any metal from the precursor by itself grows at this compound face's rates, though it would soon cover the face, so such growth may be false. The precursor's carbon has no sink in the model's main runs, so any that stays shuts the face, and limits the growth by assumption. A lack of deposition by the precursor alone, or a window's upper end, is therefore no sign that it's stable. In the other limit, if its carbon can also become graphite with no barrier, which may be too easy, the precursor alone still stops up to 650 °C in rev-vdW-DF2. Other residues, or fragments that don't reach bare C, can still shut the face, so that is no sign of stability either.", "optB88-vdW": 923.0}], "agreement": {"margin": 25.0, "all methods": {"on_each_member's_sign": {"agree": 4, "disagree": 0}, "on_each_pair's_order": {"agree": 3, "disagree": 0, "too_close_to_tell": 3}}, "rev-vdW-DF2 against optB88-vdW": {"on_each_member's_sign": {"agree": 4, "disagree": 0}, "on_each_pair's_order": {"agree": 4, "disagree": 0, "too_close_to_tell": 2}, "mean_difference": -12.5, "mean_absolute_difference_as_percent_of_the_mean_size": 1.7, "mean_absolute_difference_in_changes_between_members_as_percent_of_their_mean_size": 14.3}, "r²SCAN+rVV10 against optB88-vdW": {"on_each_member's_sign": {"agree": 4, "disagree": 0}, "on_each_pair's_order": {"agree": 3, "disagree": 0, "too_close_to_tell": 3}, "mean_difference": 37.5, "mean_absolute_difference_as_percent_of_the_mean_size": 5.1, "mean_absolute_difference_in_changes_between_members_as_percent_of_their_mean_size": 35.7}}}, {"quantity": "the width of the film's window of self-limited growth up to 400 °C, in K (25 for each temperature in it)", "methods_and_checks": ["Our own mean-field simulations of thermal ALD on one face of the film, every 25 °C from 50 to 650 °C, with rate constants from plane-wave DFT: rev-vdW-DF2's structures and vibrations, and each functional's single points. Doses are 10 Pa of the precursor for 2 s and 100 Pa of each co-reactant for 10 s. optB88-vdW is close kin to rev-vdW-DF2, and RPBE has no dispersion, which can give a molecule a false barrier to landing. The model has only the film's own surface and buries free carbon only where a quantity says so, so it can miss the decomposition that ends a real window. It assumes that by-products never return, so that an uphill cycle can run, that a dose of Si or B limits itself, and that just one layer of a compound film can react in a cycle, and mixes freely. It also assumes that H and a co-reactant's own species don't crowd the precursor's, though in DFT's layers they do. Many windows rest on that, so a note gives rev-vdW-DF2's value with shared crowding where it differs. Each cycle has its own list of steps, whose choice can change a carbon-bearing precursor's growth hundreds of times, and decide whether there is any. A full layer can jam, since a step's products need their whole size in it, which can give a false lack of growth. Growth can be very sensitive to those sizes: making one residue 7% smaller cut one cycle's a hundredfold, and giving fragments that differ only in H their own sizes, in place of one, moved some onsets by over 200 K, in several functionals alike. Growth counts as the film's where it's near its composition, the precursor doesn't go on depositing with its residues, and no one foreign solid stays favoured, with over one atom a nm² of its foreign elements on the face, through all the doses (in unlimited growth, the precursor's) of the last cycle, or of most of the last ones where they swing. One usually is after some dose, so a real film may be impure. Growth doesn't count as self-limited where a longer dose of the precursor, or of a co-reactant with Al or Zn, was found to raise the deposit steeply, to several layers. All four functionals put every checked deposition from a halide, a carbonyl or RuO4 too far uphill, by about half of its enthalpy's mean size, so a lack of growth, or etching, may be false even where they agree. This model missed our pass mark against published processes (70% of each outcome right, and temperatures within 50 K, better than guessing their median and 75% in order). So did an earlier version, whose cases guided its changes. It ran at its own doses, on flat faces, and is fitted to no case, but wasn't built blind to any. Growth counted, self-limited or not, at any temperature that the paper tried, unless one foreign solid stayed favoured. The figures are rev-vdW-DF2's. Its new cases are too few for a pass. Of 6 processes that grew the metal, it grew it in 3, but all of those are just old cases with one more dose. In 6 that grew an oxide or a nitride, it grew no metal, but nothing else either. For 7 precursors, its temperatures of decomposition were a mean 219 K from the published ones (42% of the absolute temperature; +162 K with its sign), or 120 K (23%; +40 K) if their carbon can become graphite, against 85 K for guessing their median. Many of the published ones are only upper bounds, and one is disputed. On the old cases, which are no test of the changes, it grew the metal in 19 of the 24 that did (RPBE in 4, and rev-vdW-DF2 in 2 if every adsorbate crowds every other), and wrongly in 3 of the 11 that didn't. It was off by 78 K (16%; +58 K) in 18 lowest reported temperatures of growth, against 47 K for guessing, and by 267 K (50%; +255 K) in 8 of decomposition, or 126 K (24%; +37 K) with graphite, against 86 K. Temperatures outside 50 to 650 °C count as those ends, and without graphite 9 of the 15 precursors didn't decompose below 650 °C. Most of the processes that grew the metal burn the ligands of Ru, Rh or Ir, and none confirms the model's growth from a chloride, or of a silicide or an aluminide. The model also missed our pass mark on published processes for Co, Cu, Ni, Pt, W and four nitrides, with no silicide or aluminide among them. They were listed beforehand, but the model was then changed after runs on closely related cycles, and a few weren't calculated. In rev-vdW-DF2 it grew the metal in 13 of 15 that did (7 if every adsorbate crowds every other, and 4 in RPBE), though two of those were only a Cu precursor's own decomposition. The count stayed at 13 until more of nitrogen's steps were added, which made it 14, but that came after these results had been seen, so the gain is no test. It grew the metal in just 2 of 12 more that had been set aside as poorer tests. It grew a conducting nitride in 2 of 10 that did, and only from 450 °C. Of 28 that gave an oxide, another nitride or nothing, it wrongly grew the conductor in 11 (4 with that crowding), and nothing in 14. With O₂ or O₃ as the only co-reactant, all 12 processes of Co, Cu, Ni and W really gave oxides, but it gave the metal in 7. It was off by a mean 122 K (23% of the absolute temperature; +89 K with its sign) in 11 lowest reported temperatures of growth, most of all on the nitrides, against 79 K for guessing their median. In 11 temperatures of decomposition, many only bounds and none on Cu or Ni, it was off by 264 K (51%; +264 K), or 135 K (26%; +84 K) with graphite, against 66 K. Those figures count as 650 °C the 2 that didn't grow below that, and the 7 that didn't decompose (1 with graphite)."], "members": [{"member": "Mo₃Si(110)", "note": "The precursor's carbon has no sink in the model's main runs, so any that stays shuts the face, and limits the growth by assumption. A lack of deposition by the precursor alone, or a window's upper end, is therefore no sign that it's stable. In the other limit, if its carbon can also become graphite with no barrier, which may be too easy, the precursor alone first goes on depositing at 300 °C in rev-vdW-DF2. Only bare C atoms and chains become graphite, so any other fragments can jam the face, and delay that by over 100 K. ", "rev-vdW-DF2": 0.0, "r²SCAN+rVV10": 0.0, "optB88-vdW": 0.0, "RPBE": 0.0}, {"member": "Mo₅Si₃(110)", "note": "The precursor's carbon has no sink in the model's main runs, so any that stays shuts the face, and limits the growth by assumption. A lack of deposition by the precursor alone, or a window's upper end, is therefore no sign that it's stable. In the other limit, if its carbon can also become graphite with no barrier, which may be too easy, the precursor alone first goes on depositing at 500 °C in rev-vdW-DF2. Only bare C atoms and chains become graphite, so any other fragments can jam the face, and delay that by over 100 K. ", "rev-vdW-DF2": 0.0, "r²SCAN+rVV10": 0.0, "optB88-vdW": 0.0, "RPBE": 0.0}, {"member": "hexagonal MoSi₂(10-11)", "note": "The precursor's carbon has no sink in the model's main runs, so any that stays shuts the face, and limits the growth by assumption. A lack of deposition by the precursor alone, or a window's upper end, is therefore no sign that it's stable. In the other limit, if its carbon can also become graphite with no barrier, which may be too easy, the precursor alone first goes on depositing at 525 °C in rev-vdW-DF2. Only bare C atoms and chains become graphite, so any other fragments can jam the face, and delay that by over 100 K. ", "rev-vdW-DF2": 0.0, "r²SCAN+rVV10": 0.0, "optB88-vdW": 0.0, "RPBE": 0.0}, {"member": "tetragonal MoSi₂(110)", "note": "The precursor's carbon has no sink in the model's main runs, so any that stays shuts the face, and limits the growth by assumption. A lack of deposition by the precursor alone, or a window's upper end, is therefore no sign that it's stable. In the other limit, if its carbon can also become graphite with no barrier, which may be too easy, the precursor alone first goes on depositing at 475 °C in rev-vdW-DF2. Only bare C atoms and chains become graphite, so any other fragments can jam the face, and delay that by over 100 K.", "rev-vdW-DF2": 0.0, "r²SCAN+rVV10": 0.0, "optB88-vdW": 0.0, "RPBE": 0.0}, {"member": "tetragonal MoSi₂(112)", "note": "Any metal from the precursor by itself grows at this compound face's rates, though it would soon cover the face, so such growth may be false. The precursor's carbon has no sink in the model's main runs, so any that stays shuts the face, and limits the growth by assumption. A lack of deposition by the precursor alone, or a window's upper end, is therefore no sign that it's stable. In the other limit, if its carbon can also become graphite with no barrier, which may be too easy, the precursor alone still stops up to 650 °C in rev-vdW-DF2. Other residues, or fragments that don't reach bare C, can still shut the face, so that is no sign of stability either. Near or below the simulated amounts of Si*, DFT's layers rebuild the face or react, so their saturation is unsure, and a real face may go on reacting.", "rev-vdW-DF2": 0.0, "r²SCAN+rVV10": 0.0, "optB88-vdW": 0.0, "RPBE": 0.0}], "agreement": {"margin": 25.0, "all methods but RPBE": {"on_each_member's_sign": {"agree": 0, "disagree": 0, "too_close_to_tell": 5}, "on_each_pair's_order": {"agree": 0, "disagree": 0, "too_close_to_tell": 10}}, "all methods": {"on_each_member's_sign": {"agree": 0, "disagree": 0, "too_close_to_tell": 5}, "on_each_pair's_order": {"agree": 0, "disagree": 0, "too_close_to_tell": 10}}, "r²SCAN+rVV10 against rev-vdW-DF2": {"on_each_member's_sign": {"agree": 0, "disagree": 0, "too_close_to_tell": 5}, "on_each_pair's_order": {"agree": 0, "disagree": 0, "too_close_to_tell": 10}, "mean_difference": 0.0, "mean_absolute_difference_as_percent_of_the_mean_size": null, "mean_absolute_difference_in_changes_between_members_as_percent_of_their_mean_size": null}, "optB88-vdW against rev-vdW-DF2": {"on_each_member's_sign": {"agree": 0, "disagree": 0, "too_close_to_tell": 5}, "on_each_pair's_order": {"agree": 0, "disagree": 0, "too_close_to_tell": 10}, "mean_difference": 0.0, "mean_absolute_difference_as_percent_of_the_mean_size": null, "mean_absolute_difference_in_changes_between_members_as_percent_of_their_mean_size": null}, "RPBE against rev-vdW-DF2": {"on_each_member's_sign": {"agree": 0, "disagree": 0, "too_close_to_tell": 5}, "on_each_pair's_order": {"agree": 0, "disagree": 0, "too_close_to_tell": 10}, "mean_difference": 0.0, "mean_absolute_difference_as_percent_of_the_mean_size": null, "mean_absolute_difference_in_changes_between_members_as_percent_of_their_mean_size": null}}}]}